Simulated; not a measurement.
{"series": "A free film of a compound in the phase tetragonal (P4₂/nmc) with (100) faces, 8 layers of cations thick, at its crystal's own lattice, with 3 × (HCl taken up) on each face of the cell", "what_changes": "the compound", "about": "These values are gathered from the members' own records, and the series may have further members that aren't given here. A pair of members is compared in the methods that have both. The methods disagree on it if two put it in opposite orders, each by more than any stated margin, and it's otherwise too close to tell if one is within that margin. Signs are counted likewise. A percentage is null where the mean size is within the margin. Agreement between methods doesn't show that they're right.", "quantities": [{"quantity": "the mean surface energy of its two faces, against free HCl at 0 K, in J/m²", "methods_and_checks": ["Single points, in VASP unless another code is named, on r²SCAN+rVV10 structures that the learned potential PET-MAD searched, at 0 K with static nuclei. One-shot HSE06 is HSE06's energy and levels on r²SCAN+rVV10's orbitals, without self-consistency. It hasn't been checked against measurements. A search with twice the effort, from another seed, found a lower form, by over 0.02 J/m², in 3 of 34 films with an ending or moved ions that keep their phase. The largest gain was 0.09 J/m², or 8% of their mean surface energy. The records give the forms so found, but a film with no such start may have missed as much."], "members": [{"member": "HfO2", "note": "Some of its molecules are on no cation, and its levels depend on how those are turned, so they aren't compared.", "r²SCAN+rVV10": -0.298, "r²SCAN": -0.297, "PBEsol": -0.425, "LDA": -0.664, "one-shot HSE06": -0.247}, {"member": "ZrO2", "note": "Some of its molecules are on no cation, and its levels depend on how those are turned, so they aren't compared.", "r²SCAN+rVV10": -0.328, "r²SCAN": -0.32, "PBEsol": -0.438, "LDA": -0.668, "one-shot HSE06": -0.262}, {"member": "Hf0.5Zr0.5O2", "note": "The bare film that its change counts from is only metastable, 0.30 J/m² over one that has left the phase, in r²SCAN+rVV10. Some of its molecules are on no cation, and its levels depend on how those are turned, so they aren't compared.", "r²SCAN+rVV10": -0.342, "r²SCAN": -0.338, "PBEsol": -0.453, "LDA": -0.69, "one-shot HSE06": -0.278}], "agreement": {"margin": 0.02, "all methods": {"on_each_member's_sign": {"agree": 3, "disagree": 0}, "on_each_pair's_order": {"agree": 1, "disagree": 0, "too_close_to_tell": 2}}, "r²SCAN against r²SCAN+rVV10": {"on_each_member's_sign": {"agree": 3, "disagree": 0}, "on_each_pair's_order": {"agree": 2, "disagree": 0, "too_close_to_tell": 1}, "mean_difference": 0.00433, "mean_absolute_difference_as_percent_of_the_mean_size": 1.3, "mean_absolute_difference_in_changes_between_members_as_percent_of_their_mean_size": 15.9}, "PBEsol against r²SCAN+rVV10": {"on_each_member's_sign": {"agree": 3, "disagree": 0}, "on_each_pair's_order": {"agree": 1, "disagree": 0, "too_close_to_tell": 2}, "mean_difference": -0.116, "mean_absolute_difference_as_percent_of_the_mean_size": 36.0, "mean_absolute_difference_in_changes_between_members_as_percent_of_their_mean_size": 38.6}, "LDA against r²SCAN+rVV10": {"on_each_member's_sign": {"agree": 3, "disagree": 0}, "on_each_pair's_order": {"agree": 1, "disagree": 0, "too_close_to_tell": 2}, "mean_difference": -0.351, "mean_absolute_difference_as_percent_of_the_mean_size": 108.9, "mean_absolute_difference_in_changes_between_members_as_percent_of_their_mean_size": 59.1}, "one-shot HSE06 against r²SCAN+rVV10": {"on_each_member's_sign": {"agree": 3, "disagree": 0}, "on_each_pair's_order": {"agree": 1, "disagree": 0, "too_close_to_tell": 2}, "mean_difference": 0.0603, "mean_absolute_difference_as_percent_of_the_mean_size": 18.7, "mean_absolute_difference_in_changes_between_members_as_percent_of_their_mean_size": 34.1}}}, {"quantity": "the film's energy over the compound's usual crystal, against free HCl at 0 K, in meV per cation", "methods_and_checks": ["Single points, in VASP unless another code is named, on r²SCAN+rVV10 structures that the learned potential PET-MAD searched, at 0 K with static nuclei. One-shot HSE06 is HSE06's energy and levels on r²SCAN+rVV10's orbitals, without self-consistency. It hasn't been checked against measurements. A search with twice the effort, from another seed, found a lower form, by over 0.02 J/m², in 3 of 34 films with an ending or moved ions that keep their phase. The largest gain was 0.09 J/m², or 8% of their mean surface energy. The records give the forms so found, but a film with no such start may have missed as much."], "members": [{"member": "HfO2", "note": "Some of its molecules are on no cation, and its levels depend on how those are turned, so they aren't compared.", "r²SCAN+rVV10": 42.4, "r²SCAN": 62.4, "PBEsol": 12.9, "LDA": -76.1, "one-shot HSE06": 84.7}, {"member": "ZrO2", "note": "Some of its molecules are on no cation, and its levels depend on how those are turned, so they aren't compared.", "r²SCAN+rVV10": -34.8, "r²SCAN": -13.7, "PBEsol": -49.1, "LDA": -140.3, "one-shot HSE06": 20.2}, {"member": "Hf0.5Zr0.5O2", "note": "The bare film that its change counts from is only metastable, 0.30 J/m² over one that has left the phase, in r²SCAN+rVV10. Some of its molecules are on no cation, and its levels depend on how those are turned, so they aren't compared.", "r²SCAN+rVV10": -4.6, "r²SCAN": 15.9, "PBEsol": -24.4, "LDA": -115.3, "one-shot HSE06": 45.0}], "agreement": {"margin": 3.0, "all methods": {"on_each_member's_sign": {"agree": 0, "disagree": 3}, "on_each_pair's_order": {"agree": 3, "disagree": 0}}, "r²SCAN against r²SCAN+rVV10": {"on_each_member's_sign": {"agree": 2, "disagree": 1}, "on_each_pair's_order": {"agree": 3, "disagree": 0}, "mean_difference": 20.5, "mean_absolute_difference_as_percent_of_the_mean_size": 75.3, "mean_absolute_difference_in_changes_between_members_as_percent_of_their_mean_size": 1.4}, "PBEsol against r²SCAN+rVV10": {"on_each_member's_sign": {"agree": 3, "disagree": 0}, "on_each_pair's_order": {"agree": 3, "disagree": 0}, "mean_difference": -21.2, "mean_absolute_difference_as_percent_of_the_mean_size": 77.8, "mean_absolute_difference_in_changes_between_members_as_percent_of_their_mean_size": 19.7}, "LDA against r²SCAN+rVV10": {"on_each_member's_sign": {"agree": 2, "disagree": 1}, "on_each_pair's_order": {"agree": 3, "disagree": 0}, "mean_difference": -112.0, "mean_absolute_difference_as_percent_of_the_mean_size": 409.2, "mean_absolute_difference_in_changes_between_members_as_percent_of_their_mean_size": 16.8}, "one-shot HSE06 against r²SCAN+rVV10": {"on_each_member's_sign": {"agree": 1, "disagree": 2}, "on_each_pair's_order": {"agree": 3, "disagree": 0}, "mean_difference": 49.0, "mean_absolute_difference_as_percent_of_the_mean_size": 179.6, "mean_absolute_difference_in_changes_between_members_as_percent_of_their_mean_size": 16.5}}}, {"quantity": "the mean surface stress, in N/m", "methods_and_checks": ["Single points, in VASP unless another code is named, on r²SCAN+rVV10 structures that the learned potential PET-MAD searched, at 0 K with static nuclei. One-shot HSE06 is HSE06's energy and levels on r²SCAN+rVV10's orbitals, without self-consistency. It hasn't been checked against measurements. A search with twice the effort, from another seed, found a lower form, by over 0.02 J/m², in 3 of 34 films with an ending or moved ions that keep their phase. The largest gain was 0.09 J/m², or 8% of their mean surface energy. The records give the forms so found, but a film with no such start may have missed as much."], "members": [{"member": "HfO2", "note": "Some of its molecules are on no cation, and its levels depend on how those are turned, so they aren't compared.", "r²SCAN+rVV10": -0.57}, {"member": "ZrO2", "note": "Some of its molecules are on no cation, and its levels depend on how those are turned, so they aren't compared.", "r²SCAN+rVV10": -0.54}, {"member": "Hf0.5Zr0.5O2", "note": "The bare film that its change counts from is only metastable, 0.30 J/m² over one that has left the phase, in r²SCAN+rVV10. Some of its molecules are on no cation, and its levels depend on how those are turned, so they aren't compared.", "r²SCAN+rVV10": -0.5}]}]}